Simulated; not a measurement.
{"film": "amorphous In–Ga–Sn–Zn oxide (In:Ga:Sn:Zn = 2:1:1:2)", "defect": "an oxygen vacancy", "series": "Oxygen vacancies in amorphous In–Ga–Sn–Zn oxide (In:Ga:Sn:Zn = 2:1:1:2), from site to site", "method": "Plane-wave PAW DFT in our DFT code, at the one k-point (¼, ¼, ¼) and at the film's own fixed lattice. r²SCAN found the structures, with the middle of a smooth cutoff at 330 eV in the searches and then at 540 eV. HSE06, DD-PBE0 and HISS are single points at those structures, at 510 eV. DD-PBE0 has 1/ε∞ = 0.259 of exact exchange, by the film's calculated ε∞, and HISS is a double range-separated hybrid. An even number of electrons was relaxed without spin, and then tested for a lower magnetic state in r²SCAN, but in the hybrids only at saddles with a narrow gap. \"HSE06, relaxed\" is no single point, but has each structure converged again in HSE06. At each charge DFT relaxed starting structures about the site, and for a full shell that stayed there a learned potential proposed more. The lowest form at the site was taken, which needn't be the lowest in the cell. Where hops were searched, it then settled, step by step, into any lower minimum that it reaches with its electrons kept, either over less than 0.2 eV or, if that minimum is no hop away, by a way no higher than its lowest hop. Values are for the settled form unless they say otherwise. A vacancy lies at that O site of the perfect film which is left over when all O are matched to those by the least movement, so it can move while trapped electrons stay on some of the same metals. An ionised one often settles at another site, and its main level then includes that move. Annealing, which wasn't done, would let an ionised one find lower sites and the glass close up further about it, and so raise its levels. Where no other start held two electrons, some moved metals or an O by 1 to 3 Å to make room for them, and how fast such a form arises is unknown. A hop moves an O or H by over 1.5 Å to another site, or changes what an H is bonded to. It keeps any trapped electrons at every minimum and saddle on its way, and in r²SCAN has a barrier back of at least 0.15 eV. Its barrier is r²SCAN's highest saddle over the start, with no zero-point energy or correction for images. Where it has several, those within 0.1 eV of that one were tested too, and some lower ones, as where its prefactor is large. Its rate adds the waiting time over any of them that lengthens the wait by a quarter or more in some method. An untested one may still be the slowest. A rate is along that one way, and counts no time in any minimum but the start. A hop's end may fall further. A single hop may be undone, so these aren't the activation energies of diffusion. Climbing-image nudged elastic bands (NEBs) ran towards the likeliest neighbouring minima. A saddle was sought at each hump, and any that converged was relaxed down both sides, until saddles, or NEBs with no hump, joined the two ends, or a few rounds had run. The lowest hops found are given, with each sort of end in turn. Rates are from harmonic transition-state theory with quantum modes and no thermal expansion, times Skodje and Truhlar's tunnelling factor for a parabolic barrier. A prefactor is one saddle's rate divided by exp(−barrier/kT), so it includes the zero-point energy, which the barrier leaves out. Every method's rate has r²SCAN's prefactor, in which any other mode within 15 cm⁻¹ of zero counts as 15. The modes are the whole cell's, at the lower cutoff. Structures and charges are r²SCAN's. A metal counts as bonded to O and to H within 2.65 and 2.45 Å for In, 2.35 and 2.2 Å for Ga, 2.6 and 2.35 Å for Sn and 2.5 and 2.25 Å for Zn. A bond to O is broken or made if it passes that by 0.15 Å on both sides. Coordinates are in Å from the O, the vacant site, the H or the middle of two H.", "film's_making": "The film is modelled by 6 cubic and periodic cells of 145 atoms, with no surface and no hydrogen of their own. They're fully oxidised (In at +3, Ga at +3, Sn at +4, Zn at +2), so no cation dopes them, and they have no carriers. A learned potential cooled each from a melt, at 30 K/ps from 1,900 to 700 K, at no pressure. Its cations began mixed at random, and cells so small can't show whether they would separate. 1 more of this film's cells was dropped for beginning to crystallise. r²SCAN relaxed the cells to zero pressure, though a cube keeps a shear stress, mostly of 1 to 2 GPa, and aged them: it put a vacancy (neutral, and +2) or a proton at each O, or a hydride beside each metal atom, relaxed, undid that and relaxed again, and kept forms that were over 0.04 eV lower with no O–O or metal–metal bond. A wider search can still find lower ones. A sputtered or ALD film isn't made so, and its structure may differ.", "known_errors": "A random sample of defects was repeated, across some tens of amorphous oxides of In or Sn with various other cations. At the same structures, 55 r²SCAN barriers differed in VASP by 0.04 eV (root mean square; 5% of their mean). Against the RPA at the same structures, 227 barriers differed by 14% of their mean in r²SCAN, 8% in HSE06, 7% in DD-PBE0 and 18% in HISS (root mean squares). On average r²SCAN's were 7% lower, and HISS's 7% higher. The following tests are of the same methods in amorphous In–Ga–Zn oxides, and not in this film. At 34 sites r²SCAN's search was repeated with twice the effort and another seed. Of their 50 lowest barriers, 37 stayed within 0.05 eV. The rest moved by a median of 24%, and three several-fold, mostly as the defect began in another form. At the full cutoff and with opposite finite differences, 12 hops' r²SCAN prefactors moved by 0.08 of a decade (root mean square; 20%), but the harmonic approximation itself wasn't tested. Converged again in cells eight times as large, in r²SCAN at the lower cutoff, 61 barriers moved by 0.10 eV (root mean square; 12% of their mean), and most where the defect rearranges the film widely. Nine more had saddles whose filled level lay over r²SCAN's conduction edge or within 0.3 eV of it, and at least four of those ionised. Even with their electrons kept at the defect, the nine fell by 25% on average (17% in HSE06 at those structures), and two by over 75%. ", "lab_check": "Nothing that this method gives for defects in this film has been checked against measurements. Against six measured amorphous oxides with Sn or Mg, HSE06's gaps were on average 31% too narrow, and HISS's and DD-PBE0's 12 and 15% off (root mean squares). What follows is of the same method in oxides of In, Ga and Zn alone. We found no measured barrier or rate that is known to be this defect's, so these values are unchecked. Models of films' anneals and transistors' drift that were built on like calculations have missed their tests against measurements.", "cell": {"atoms": "In20 Ga10 Sn10 Zn20 O85", "side_Å": 12.07, "film's_density_g/cm³": 6.36}, "site": "cell 1, site 104 (InGaZn2), an O that was chosen at random, apart from its cell's others", "charges": [{"charge": "+2", "start": {"vacant_O_site_in_the_perfect_film,_which_isn't_the_chosen_one": {"its_metals_(and_how_many_O_each_has)": "Sn at 2.04 Å (6 O), In at 2.10 Å (6 O), In at 2.24 Å (7 O)", "Bader_charge_e": -1.28, "electron's_potential_energy_over_the_mean_at_O_eV": 0.7}}, "search": "25 relaxations at neighbouring places, 69 NEBs and 79 saddles", "hops": [{"hop": "the vacancy moves", "saddles_on_the_way": 1, "film's_change": {"furthest_move": "O by 2.37 Å", "move_over_0.5_Å": "2 O", "bonds_broken": "2 In–O", "bonds_made": "3 In–O"}, "saddle": {"its_unstable_mode_moves_most": "O", "moving_O's_metals": "Sn at 1.93 Å (5 O), In at 2.02 Å (5 O)", "atoms_within_3.5_Å_of_the_moving_O_xyz": "O 0.00 0.00 0.00; Sn -1.78 -0.22 0.70; In 1.09 -1.70 -0.16; O 2.56 0.11 0.05; O -2.16 1.42 -0.48; O -0.94 -1.94 1.58; Zn 2.18 0.42 -1.83; O 1.38 -1.37 -2.27; Zn 2.08 1.88 1.14; O 0.41 3.22 0.52; O -0.56 -3.20 -0.83; O 1.49 2.15 -2.19; O -3.10 -1.46 -0.16", "imaginary_wavenumber_cm⁻¹": 78}, "end": {"metals_about_the_emptied_site": "GaSnZn"}, "end_over_the_start_eV": {"r²SCAN": -0.02, "HSE06": 0.0, "DD-PBE0": 0.0, "HISS": -0.04, "HSE06, relaxed": 0.01}, "barrier_eV": {"r²SCAN": 0.24, "HSE06": 0.17, "DD-PBE0": 0.16, "HISS": 0.03, "HSE06, relaxed": 0.17}, "barrier's_range_across_methods": {"eV": 0.2, "percent_of_their_mean": 134}, "zero-point_change_eV": 0.04, "rates": {"100 °C": {"prefactor_THz": 0.22, "log10_of_the_rate_per_second": {"r²SCAN": 8.1, "HSE06": 9.1, "DD-PBE0": 9.2, "HSE06, relaxed": 9.1}, "range_in_decades": 1.1}, "250 °C": {"prefactor_THz": 0.28, "log10_of_the_rate_per_second": {"r²SCAN": 9.2, "HSE06": 9.8, "DD-PBE0": 9.9, "HSE06, relaxed": 9.8}, "range_in_decades": 0.8}, "400 °C": {"prefactor_THz": 0.3, "log10_of_the_rate_per_second": {"r²SCAN": 9.7, "HSE06": 10.2, "DD-PBE0": 10.3, "HSE06, relaxed": 10.2}, "range_in_decades": 0.6}}, "notes": ["No rate is given where the highest saddle counted, with its zero-point energy, is under 2kT, or where it would pass kT/h, as the theory then fails."]}, {"hop": "the vacancy moves", "saddles_on_the_way": 2, "at_the_highest": "a rearrangement on the way", "film's_change": {"furthest_move": "O by 1.89 Å", "move_over_0.5_Å": "5 O, 1 Ga, 1 Zn and 1 Sn", "bonds_broken": "3 In–O, 2 Ga–O and 1 Zn–O", "bonds_made": "2 In–O, 1 Ga–O, 1 Sn–O and 4 Zn–O"}, "saddle": {"its_unstable_mode_moves_most": "Ga", "moving_O's_metals": "Sn at 2.00 Å (5 O), Zn at 2.26 Å (6 O), In at 2.42 Å (6 O)", "atoms_within_3.5_Å_of_the_moving_O_xyz": "O 0.00 0.00 0.00; Sn -1.87 -0.46 -0.56; Zn 1.73 1.43 -0.28; In 0.87 -1.88 -1.26; Ga -0.52 1.17 2.07; O -0.98 -2.34 0.04; O 2.36 -0.30 -1.40; O -1.71 2.10 1.00; O -0.33 -0.46 2.85; O -2.03 1.01 -1.93; O 1.09 2.09 1.84; O 0.18 2.94 -0.90; In -0.45 -2.36 2.04; O 3.26 0.50 0.95; O 0.45 -1.23 -3.18; O -3.46 0.09 0.50", "imaginary_wavenumber_cm⁻¹": 137}, "end": {"metals_about_the_emptied_site": "In2Zn2"}, "end_over_the_start_eV": {"r²SCAN": 0.54, "HSE06": 0.53, "DD-PBE0": 0.52, "HISS": 0.45, "HSE06, relaxed": 0.52}, "barrier_eV": {"r²SCAN": 0.69, "HSE06": 0.65, "DD-PBE0": 0.65, "HISS": 0.57, "HSE06, relaxed": 0.65}, "barrier's_range_across_methods": {"eV": 0.11, "percent_of_their_mean": 18}, "zero-point_change_eV": 0.03, "rates": {"100 °C": {"prefactor_THz": 1.0, "log10_of_the_rate_per_second": {"r²SCAN": 2.7, "HSE06": 3.2, "DD-PBE0": 3.3, "HISS": 4.2, "HSE06, relaxed": 3.2}, "range_in_decades": 1.5}, "250 °C": {"prefactor_THz": 1.2, "log10_of_the_rate_per_second": {"r²SCAN": 5.4, "HSE06": 5.8, "DD-PBE0": 5.9, "HISS": 6.5, "HSE06, relaxed": 5.8}, "range_in_decades": 1.1}, "400 °C": {"prefactor_THz": 1.3, "log10_of_the_rate_per_second": {"r²SCAN": 7.0, "HSE06": 7.2, "DD-PBE0": 7.3, "HISS": 7.8, "HSE06, relaxed": 7.2}, "range_in_decades": 0.8}}}, {"hop": "the vacancy moves", "saddles_on_the_way": 4, "film's_change": {"furthest_move": "O by 2.09 Å", "move_over_0.5_Å": "9 O, 1 Sn, 1 In, 1 Ga and 1 Zn", "bonds_broken": "4 In–O, 2 Ga–O, 1 Sn–O and 2 Zn–O", "bonds_made": "4 In–O, 1 Ga–O, 3 Sn–O and 1 Zn–O"}, "saddle": {"its_unstable_mode_moves_most": "Sn", "moving_O's_metals": "Ga at 1.98 Å (5 O), Zn at 2.04 Å (5 O), In at 2.17 Å (5 O)", "atoms_within_3.5_Å_of_the_moving_O_xyz": "O 0.00 0.00 0.00; Ga -0.71 -0.55 1.76; Zn -1.90 0.47 -0.57; In 1.61 1.23 0.78; O -0.11 1.19 2.27; O -2.24 -1.12 0.81; O 0.04 -0.20 -2.80; Sn 0.66 -1.96 -2.04; O 2.00 1.75 -1.24; O 1.04 -2.84 -0.21; O 0.62 -1.51 2.56; In 0.32 1.89 -2.47; O -2.50 1.71 0.90; O 2.96 -0.21 1.19; O -1.74 2.15 -1.89; In 2.22 -2.12 1.41", "imaginary_wavenumber_cm⁻¹": 65}, "end": {"metals_about_the_emptied_site": "InGaSnZn"}, "end_over_the_start_eV": {"r²SCAN": 0.07, "HSE06": -0.01, "DD-PBE0": -0.01, "HISS": -0.14, "HSE06, relaxed": -0.02}, "barrier_eV": {"r²SCAN": 1.16, "HSE06": 1.12, "DD-PBE0": 1.12, "HISS": 1.1, "HSE06, relaxed": 1.12}, "barrier's_range_across_methods": {"eV": 0.06, "percent_of_their_mean": 6}, "zero-point_change_eV": 0.04, "rates": {"100 °C": {"prefactor_THz": 0.15, "log10_of_the_rate_per_second": {"r²SCAN": -4.5, "HSE06": -3.9, "DD-PBE0": -4.0, "HISS": -3.6, "HSE06, relaxed": -3.9}, "range_in_decades": 0.9}, "250 °C": {"prefactor_THz": 0.17, "log10_of_the_rate_per_second": {"r²SCAN": 0.1, "HSE06": 0.5, "DD-PBE0": 0.5, "HISS": 0.7, "HSE06, relaxed": 0.5}, "range_in_decades": 0.6}, "400 °C": {"prefactor_THz": 0.18, "log10_of_the_rate_per_second": {"r²SCAN": 2.6, "HSE06": 2.9, "DD-PBE0": 2.9, "HISS": 3.1, "HSE06, relaxed": 2.9}, "range_in_decades": 0.5}}}]}, {"charge": "0", "start": {"vacant_O_site_in_the_perfect_film": {"its_metals_(and_how_many_O_each_has)": "Ga at 1.86 Å (5 O), Zn at 1.97 Å (4 O), Zn at 2.15 Å (6 O), In at 2.26 Å (6 O)", "Bader_charge_e": -1.3, "electron's_potential_energy_over_the_mean_at_O_eV": 0.19}, "trapped_electrons": {"of_the_highest_filled_level": "Ga with 4 O has 20% (and gains 0.67 e), Zn with 3 O has 18% (and gains 0.43 e)", "closest_of_those_metals": "Ga–Zn at 2.64 Å, against 3.39 in the perfect film"}}, "search": "13 relaxations at neighbouring places, 13 NEBs and 17 saddles", "ionising": "It can give electrons to the conduction band. In r²SCAN the lowest such way found has its top 0.36 eV over the start. That is only an upper bound, and has no rate, since the band lies well over its true edge at this k-point.", "hops": "None with a converged saddle and its electrons trapped all the way was found within about 3.5 eV, which doesn't show that there is none.", "notes": ["The search went on past any minimum in which its electrons stayed on the same two metals, or in the same lone pair of a Sn, Sb or Ge, and counted that as its own site."]}], "note_on_the_runs": "A run of rough relaxations has up to four, with the time of all and the steps of the longest.", "run_times": ["rough r²SCAN relaxations of a search, in our DFT code, 14 runs (144 atoms): 70 to 917 s each on 4 vCPUs (AMD EPYC, Intel Xeon).", "rough r²SCAN bands, with their saddles and descents, in our DFT code, 82 runs (144 atoms): 101 to 3,718 s each on 4 vCPUs (AMD EPYC, AMD EPYC 9755, Intel Xeon).", "r²SCAN saddle search and single point, in our DFT code, 4 runs (144 atoms): 258 to 767 s each on 8 vCPUs (AMD EPYC, Intel Xeon).", "single points in HSE06, DD-PBE0, HISS, with the search for lower states, in our DFT code, 6 runs (144 atoms): 35 to 48 s each on one H100.", "HSE06 saddle search and single point, in our DFT code, 3 runs (144 atoms): 28 to 33 s each on one H100.", "r²SCAN relaxation and single point, in our DFT code, 3 runs (144 atoms): 112 to 397 s each on 8 vCPUs (AMD EPYC, Intel Xeon).", "HSE06 relaxation and single point, in our DFT code, 3 runs (144 atoms): 20 to 21 s each on one H100.", "the whole cell's rough r²SCAN force constants, by finite differences, in our DFT code, 5 runs (144 atoms): 121 to 152 s each on one H100.", "single points in r²SCAN, HSE06, DD-PBE0, HISS, with the search for lower states, in our DFT code, 2 runs (144 atoms): 41 to 50 s each on one H100."]}